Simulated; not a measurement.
{"property": "local vibrational modes of a defect", "host": "α-quartz SiO₂", "formula": "SiO2", "defect": "C on a site of Si paired with C on a site of Si", "symbol": "C_Si–C_Si", "charge": "+1", "space_group_of_the_host": "P3_221", "series": ["Local modes of C on a site of Si paired with another defect, in α-quartz SiO₂", "Local modes of C_Si–C_Si in α-quartz SiO₂, by charge", "Local modes of C_Si–C_Si(+1) across hosts"], "method": "Every value is calculated by DFT, and not measured, in the plane-wave PAW program VASP 6.6.1, and is in the meta-GGA r²SCAN unless it's under another method's name. The cell has 72 sites, on the lattice of r²SCAN in our DFT code, with one mean-value k-point, a cutoff of 500 eV and the PAW files C_GW_new, O_GW_new and Si. Its charge has a uniform background, and its forces no correction for that. Each run began with a rough one in PBEsol, from neutral atoms, whose mismatch in charge can set off a BRMIX warning there. The form and spin that it starts from were the lowest at this charge in HSE06, in a search of many sites, shapes and spins in our DFT code, on an earlier build, in which this charge is stable for some Fermi levels. That leaves out states whose carrier spreads into the host's bands. Such a search misses a lower form in about 4% of cases. r²SCAN relaxed that start, and moved each light atom (C#2 and C#1) by ±0.02 Å along three axes. The other force constants began as the perfect supercell's in r²SCAN, with guessed springs for new bonds. Those that a local mode needs were then calculated, by further moves along it, until at least 95% of it lay along calculated moves. That analysis is by our own code. To compare methods, the screened hybrid HSE06 and the GGAs PBEsol and RPBE were each set to relax the defect in that cell, and to move it there along the highest of those modes, up to three (only the highest of a degenerate set), allowing for a small change in their shape. All keep that one lattice. Each method's own would change its values. There is no dispersion term, spin–orbit coupling, temperature or zero-point expansion of the lattice.", "lab_check": "For modes of heavier atoms, r²SCAN passed a check against 45 measured lines in semiconductors, with none in an oxide. It found no mode for one. Its harmonic values of the rest were 2.0% off on average and 9% at worst, and its changes between defects in one host were 8% off, with the right sign in 269 of the 270 that were over 3%. HSE06 was about 2% off, and PBEsol and RPBE 3 to 4% too low. Over both H and heavier atoms, 45 isotope shifts were 4.6% off. Most of the measured lines were read in abstracts, reviews and tables, and no mode in a gap of the host's bands was among them.", "known_error": "In 95 defects in oxides, nitrides and other crystals with wide gaps, a cell of about twice this size changed local modes by 0.5% on average and 2.6% at most, but for one that relaxed otherwise. A 2×2×2 k-mesh changed those of about 120 defects by 0.2% on average and 3% at most. Harder PAW files at 950 eV changed 115 defects' modes by 0.5% on average and 7% at most. Moving every atom changed three defects' by at most 0.2%. A mode near a band's edge can count as local in one cell and not in another, and one can be missed if it's weakly localised, above all in a gap, or if it lies mostly on a displaced neighbour. Under 1,000 cm⁻¹ HSE06's values, which come from its forces, are now and then rough. ", "definitions": "A local mode here lies outside the perfect crystal's phonon bands (over 1% above their top, or in a gap and 2.5% clear of them), and has at least 30% of its kinetic energy on the light atoms and their neighbours. The defect's other atoms may have modes of their own, which are given apart, and only where they were calculated and lie over 2% above the bands. The point group is that of the atoms within about 3 Å of the defect, to 0.05 Å. Modes that it makes degenerate are given as one, at their mean, since the cell's shape and its k-points can split them, and can lower the point group too. Wavenumbers are harmonic unless they're called anharmonic, and are for each element's commonest isotope. Whether a mode shows in infrared absorption or Raman scattering isn't calculated. A light atom's force constants and own wavenumbers are with every other atom held, along its three principal axes, and aren't lines of a spectrum. Its quartiles are those of the wavenumbers among which its kinetic energy along that axis is shared once all atoms move. Inside the host's bands these are rough, since they rest mostly on the perfect crystal's force constants, and are no sharp lines. A small v is a vacancy.", "structure_in_r²SCAN": {"shape": "One C lies 0.66 Å from a 4-fold site of Si, with 3 O at 1.27 to 1.29 Å. One C lies 0.77 Å from a 4-fold site of Si, with 3 O at 1.20 to 1.35 Å. Those two atoms are 3.78 Å apart.", "point_group": "C1", "atoms_Å": {"C#1": "0.000 0.000 0.000", "C#2": "-2.390 -0.545 2.875", "O#3": "-1.408 -0.577 2.179", "O#4": "0.972 0.003 0.818", "O#5": "-0.675 1.076 -0.136", "O#6": "-0.274 -1.028 -0.732", "O#7": "-3.212 -1.584 2.994", "O#8": "-2.769 0.527 3.594", "O#9": "-3.932 0.407 0.875"}, "largest_force_left_eV/Å": 0.007}, "electrons_in_r²SCAN": {"net_spin_μB": 1, "moments_in_the_atoms'_spheres_μB": {"O#9": 0.76}, "least_gap_within_one_spin_at_the_k_point_eV": 1.42, "energies_of_other_net_spins_above_it_unrelaxed_eV": {"3 μB": 5.68}}, "top_of_the_host's_phonon_bands_in_r²SCAN": "1226 cm⁻¹, from the force constants of a perfect cell of 144 sites. Those lack the long-range field of the longest longitudinal optical waves, which may lie higher, or in a gap. Without that field a gap among the optical bands can also close, and a mode in it then isn't listed.", "local_modes": [{"r²SCAN_wavenumber_cm⁻¹": 1771, "degeneracy": 1, "lies": "44% above the host's phonon bands", "motion": "It mainly stretches O#3–C#2.", "shares_of_its_kinetic_energy": {"C#2": 0.65, "O#3": 0.34}, "moves_for_a_longest_of_1": {"C#2": "-0.81 0.00 0.58", "O#3": "0.51 -0.02 -0.37", "O#7": "0.05 0.03 -0.02", "O#8": "0.05 -0.02 -0.04"}, "changes_of_bonds_with_those_moves": {"C#2–O#3": 1.63, "C#2–O#7": -0.61, "C#2–O#8": -0.59}, "direction_of_C#2's_move": "55° from the c axis", "isotopes_in_r²SCAN": [{"change": "¹³C in place of ¹²C at C#2 and C#1", "wavenumber_cm⁻¹": 1726, "shift_cm⁻¹": -44.5}, {"change": "¹⁸O in place of ¹⁶O at O#3", "wavenumber_cm⁻¹": 1738, "shift_cm⁻¹": -33.4}], "by_method_cm⁻¹": {"r²SCAN": 1771, "HSE06": 1824, "PBEsol": 1723, "RPBE": 1726}, "methods'_range_as_%_of_their_mean": 5.7}, {"r²SCAN_wavenumber_cm⁻¹": 1555, "degeneracy": 1, "lies": "27% above the host's phonon bands", "shares_of_its_kinetic_energy": {"C#1": 0.67, "O#4": 0.21, "O#5": 0.07}, "moves_for_a_longest_of_1": {"C#1": "-0.76 0.32 -0.56", "O#4": "0.36 -0.02 0.34", "O#5": "0.17 -0.22 0.06", "O#6": "0.05 0.01 0.05"}, "changes_of_bonds_with_those_moves": {"C#1–O#4": 1.44, "C#1–O#5": -1.01, "C#1–O#6": -0.28}, "direction_of_C#1's_move": "56° from the c axis", "isotopes_in_r²SCAN": [{"change": "¹³C in place of ¹²C at C#2 and C#1", "wavenumber_cm⁻¹": 1515, "shift_cm⁻¹": -40.1}, {"change": "¹⁸O in place of ¹⁶O at O#4", "wavenumber_cm⁻¹": 1539, "shift_cm⁻¹": -16.0}], "by_method_cm⁻¹": {"r²SCAN": 1555, "HSE06": 1600, "PBEsol": 1538, "RPBE": 1499}, "methods'_range_as_%_of_their_mean": 6.5}, {"r²SCAN_wavenumber_cm⁻¹": 1498, "degeneracy": 1, "lies": "22% above the host's phonon bands", "shares_of_its_kinetic_energy": {"C#1": 0.66, "O#5": 0.13, "O#6": 0.12, "O#4": 0.05}, "moves_for_a_longest_of_1": {"C#1": "0.01 0.90 0.44", "O#4": "-0.16 -0.02 -0.17", "O#5": "0.20 -0.32 0.04", "O#6": "-0.05 -0.31 -0.20"}, "changes_of_bonds_with_those_moves": {"C#1–O#4": -0.53, "C#1–O#5": -1.08, "C#1–O#6": 1.34}, "direction_of_C#1's_move": "64° from the c axis", "isotopes_in_r²SCAN": [{"change": "¹³C in place of ¹²C at C#2 and C#1", "wavenumber_cm⁻¹": 1460, "shift_cm⁻¹": -38.2}], "by_method_cm⁻¹": {"r²SCAN": 1498, "HSE06": 1545, "PBEsol": 1485, "RPBE": 1446}, "methods'_range_as_%_of_their_mean": 6.6}, {"r²SCAN_wavenumber_cm⁻¹": 1290, "degeneracy": 1, "lies": "5% above the host's phonon bands, but so near them that the longest longitudinal optical waves, which the cell lacks, may reach it", "shares_of_its_kinetic_energy": {"C#2": 0.45, "O#7": 0.19, "O#8": 0.05}, "moves_for_a_longest_of_1": {"C#2": "0.24 0.94 0.25", "O#3": "0.08 -0.07 -0.09", "O#7": "-0.34 -0.43 0.11", "O#8": "0.02 -0.25 -0.13"}, "changes_of_bonds_with_those_moves": {"C#2–O#7": 1.41, "C#2–O#8": -1.09}, "direction_of_C#2's_move": "75° from the c axis", "isotopes_in_r²SCAN": [{"change": "¹³C in place of ¹²C at C#2 and C#1", "wavenumber_cm⁻¹": 1269, "shift_cm⁻¹": -21.1}, {"change": "¹⁸O in place of ¹⁶O at O#7", "wavenumber_cm⁻¹": 1279, "shift_cm⁻¹": -11.4}]}, {"r²SCAN_wavenumber_cm⁻¹": 1239, "degeneracy": 1, "lies": "1% above the host's phonon bands, but so near them that the longest longitudinal optical waves, which the cell lacks, may reach it", "motion": "It's mostly a motion of other atoms, with under a tenth of its kinetic energy on C#2 and C#1.", "shares_of_its_kinetic_energy": {"O#6": 0.3, "O#4": 0.28, "O#5": 0.28, "C#1": 0.02}, "moves_for_a_longest_of_1": {"C#1": "0.16 0.15 0.25", "O#4": "0.69 -0.11 0.66", "O#5": "-0.59 0.71 -0.28", "O#6": "-0.07 -0.83 -0.55", "O#8": "0.01 0.05 0.03"}, "changes_of_bonds_with_those_moves": {"C#1–O#4": 0.68, "C#1–O#5": 0.92, "C#1–O#6": 1.28}, "isotopes_in_r²SCAN": [{"change": "¹³C in place of ¹²C at C#2 and C#1", "no_value": "It then mixes with other modes, or no longer counts as local."}]}], "light_atoms_in_r²SCAN": [{"atom": "C#2", "neighbours_Å": {"O#3": 1.203, "O#7": 1.33, "O#8": 1.345}, "principal_axes": [{"axis": "-0.82 -0.03 0.57", "force_constant_eV/Å²": 94.6, "own_wavenumber_cm⁻¹": 1464, "quartiles_cm⁻¹": [700, 1770, 1770]}, {"axis": "0.18 0.94 0.30", "force_constant_eV/Å²": 51.3, "own_wavenumber_cm⁻¹": 1078, "quartiles_cm⁻¹": [880, 1160, 1290]}, {"axis": "-0.55 0.35 -0.76", "force_constant_eV/Å²": 21.2, "own_wavenumber_cm⁻¹": 693, "quartiles_cm⁻¹": [730, 770, 770]}]}, {"atom": "C#1", "neighbours_Å": {"O#4": 1.27, "O#5": 1.278, "O#6": 1.291}, "principal_axes": [{"axis": "0.75 -0.43 0.50", "force_constant_eV/Å²": 78.4, "own_wavenumber_cm⁻¹": 1333, "quartiles_cm⁻¹": [810, 1550, 1550]}, {"axis": "0.13 0.84 0.53", "force_constant_eV/Å²": 71.8, "own_wavenumber_cm⁻¹": 1276, "quartiles_cm⁻¹": [850, 1500, 1500]}, {"axis": "0.65 0.33 -0.69", "force_constant_eV/Å²": 20.2, "own_wavenumber_cm⁻¹": 677, "quartiles_cm⁻¹": [710, 730, 760]}]}], "bonds_by_method_Å": {"C#2–O#3": {"r²SCAN": 1.203, "HSE06": 1.198, "PBEsol": 1.21, "RPBE": 1.212}, "mean from C#1 to O#4, O#5 and O#6": {"r²SCAN": 1.28, "HSE06": 1.273, "PBEsol": 1.284, "RPBE": 1.292}}, "host_crystal": {"primitive_cell_Å": ["4.9192 0.0000 0.0000", "-2.4596 4.2602 0.0000", "0.0000 0.0000 5.4160"], "supercell_matrices": {"72 sites": [[-1, -2, -1], [1, 2, -1], [2, 0, -1]]}}, "run_times": ["r²SCAN relaxation, force constants and local modes, in VASP, in the small cell (72 atoms): 5,853 s on 16 vCPUs (AMD EPYC).", "HSE06 relaxation and displacements, in VASP, in the small cell, begun again by direct minimisation as density mixing had failed (72 atoms): 12,910 s on 32 vCPUs (Intel Xeon).", "PBEsol relaxation and displacements, in VASP, in the small cell (72 atoms): 1,278 s on 16 vCPUs (AMD EPYC).", "RPBE relaxation and displacements, in VASP, in the small cell (72 atoms): 1,518 s on 16 vCPUs (AMD EPYC).", "r²SCAN single point at another spin, in VASP, in the small cell (72 atoms): 258 s on 16 vCPUs (Intel Xeon)."]}